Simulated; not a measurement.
{"material": "Imma MgB₇(001) on Fm-3m SnF₃(111)", "family": "junctions of semiconductors and insulators", "design": {"substrate": "SnF3", "film": "MgB7", "fit": 1}, "method": "One abrupt interface between two stoichiometric slabs in vacuum, at 0 K, with the film strained to the substrate. Indices are on the axes of each space group's standard setting. Each crystal was relaxed beforehand in r²SCAN+rVV10 in VASP. The learned potential PET-MAD ranked its faces and endings, and with D3 chose the arrangement, and but for magnetic metals and some other magnets set the film's thinning and inner displacements and each slab's far face, which DFT holds as they are. r²SCAN+rVV10 in our DFT code (PAW, 480 eV, dipole correction) relaxed up to 6 Å on each side of the interface, and the same atoms of each slab alone, for up to three pairs of endings. The values are those of the pair with the highest work of separation less the cost of its two cuts, which is the potential's less what the bare slabs gain in DFT. Band edges are those of the unstrained bulk crystals in HSE06, plus any spin–orbit shift from r²SCAN in VASP, lined up by the atoms' potentials in each slab's middle, and followed to the interface along any field there.", "check_against_measurements": {"summary": "The valence offsets were compared with published measurements on 103 pairs, whatever face was measured, and the conduction offsets on 40, many of them derived from measured gaps. They were 0.91 and 0.93 eV off (root mean square). Half of the valence offsets were within 0.38 eV, but 19 missed by over 1 eV, and the worst by 3.9 eV. Sorted afterwards, those with a face that is said to be made neutral by a partly filled plane, or with a warning of a field, did no better than predicting no change, and those with a gap of over 6 eV were about 1.2 eV off. The work and the dipole are unchecked. About a fifth of the library was added after this comparison: most of its magnets, ordered alloys and semimetals, every crystal of over 24 atoms, and those with Pr, Nd or a noble gas.", "properties": {"valence offset": {"bar": "missed, with a mean error in a change of 0.92 eV, against a bar of 0.35 and 1.76 for predicting no change", "least_change_taken_as_resolved": "0.95 eV"}, "conduction offset": {"bar": "missed, with a mean error in a change of 0.70 eV, against a bar of 0.35 and 1.42 for predicting no change", "least_change_taken_as_resolved": "0.95 eV"}}}, "known_limit": "Our DFT code often warns that a k-mesh, which is shifted off Γ, lacks the crystal's symmetry. For 107 bulk crystals with that warning, the HSE06 gaps were within 0.1 eV of VASP's. Its effect on the slabs is untested.", "warnings": ["Only those faces of MgB₇ that have small cells were tried, so it may have one of lower energy.", "Nothing tests how far the two crystals would react in time, or whether this interface could be grown. Other faces, endings or oxygen contents can give very different values."], "caution": "Some of these results are doubtful; see the notes after them.", "substrate": {"formula": "SnF3", "space_group": "Fm-3m", "lattice_lengths_A": [8.683, 8.683, 8.683], "face": "(111)", "cells_in_the_ending": 2, "outer_planes_before_relaxing": "Sn, F₆ at 1.4 Å, Sn₂ at 2.5 Å", "on_the_relaxed_bare_face": "each element's outermost atom lies at a depth of 0.0 Å for F and 0.2 Å for Sn", "hse06_gap_eV": 3.97, "r2scan_rvv10_gap_without_spin_orbit_coupling_eV": 3.2, "spin_orbit_coupling_included": true, "bare_ionisation_energy_eV": 7.57, "bare_electron_affinity_eV": 3.6}, "film": {"formula": "MgB7", "space_group": "Imma", "lattice_lengths_A": [5.954, 10.416, 8.092], "face": "(001)", "cells_in_the_ending": 1, "outer_planes_before_relaxing": "Mg, B₆ at 0.7 Å, MgB₂ at 1.0 Å, B₆ at 1.7 Å (the cut goes through a plane of Mg₂, and leaves it partly filled, with Mg)", "on_the_relaxed_bare_face": "each element's outermost atom lies at a depth of 0.0 Å for Mg and 0.8 Å for B", "note": "The lattice lengths are the unstrained crystal's, and the bare levels the strained film's.", "hse06_gap_eV": 2.15, "r2scan_rvv10_gap_without_spin_orbit_coupling_eV": 1.67, "spin_orbit_coupling_included": false, "bare_ionisation_energy_eV": 5.72, "bare_electron_affinity_eV": 3.57}, "fit": "1 cell of MgB₇(001) on 2 of SnF₃(111), with [100] along [1-10], in 65.3 Å² and 192 atoms; the film is strained by +3.1% and +2.1% in the plane and −0.9% along its normal", "values": {"valence_offset_eV": 0.64, "conduction_offset_eV": -1.18, "work_of_separation_J_per_m2": 3.04, "shortest_distance_across_A": 1.43, "interface_dipole_eV": -1.21, "alignment": "straddling (type I), with the lower conduction edge in MgB₇ and the higher valence edge in MgB₇"}, "standard_errors": {}, "definitions": {"valence_offset_eV": "The film's valence edge less the substrate's.", "conduction_offset_eV": "The film's conduction edge less the substrate's.", "work_of_separation_J_per_m2": "The energy to part the interface into two relaxed slabs, with the film still strained.", "shortest_distance_across_A": "The shortest distance between an atom of the substrate and one of the film.", "interface_dipole_eV": "How far joining raises the film's levels against the substrate's, from where a common vacuum level puts them."}, "search": ["the learned potential PET-MAD, with D3's dispersion, relaxed 32 placings, and has a work of separation of 3.19 J/m² for this one", "SnF₃(111) is made neutral by a partly filled outer plane, and ends, before relaxing and in 2 cells of its face, in Sn, F₆ at 1.4 Å, Sn₂ at 2.5 Å", "MgB₇ ends, before relaxing and in one cell of its face, in Mg, B₆ at 0.7 Å, MgB₂ at 1.0 Å, B₆ at 1.7 Å (the cut goes through a plane of Mg₂, and leaves it partly filled, with Mg)"], "other_endings": [], "bonding": "shortest distance across 1.43 Å (B–F, the film's atom first); contacts within 1.17 times their covalent radii and 0.7 Å of both atoms' shortest: B–F 6.1 per nm² at 1.43 Å, Mg–F 7.7 per nm² at 1.83–2.11 Å, B–Sn 3.1 per nm² at 2.21–2.30 Å", "structure": {"cell_A": [[-3.07, 5.317, 0.0], [-9.209, -5.317, 0.0], [0.0, 0.0, 50.4]], "symbols": "Sn F F F F F F Sn Sn F F F F F F Sn Sn F F F F F F Sn Sn F F F F F F Sn Sn F F F F F F Sn Sn F F F F F F Sn Sn F F F F F F Sn Sn F F F F F F Sn Mg B B B B B B Mg B B B B B B B B B B B B B B B B Mg B B B B B B Mg Mg B B B B B B Mg B B B B B B B B B B B B B B B B Mg B B B B B B Mg Mg B B B B B B Mg B B B B B B B B B B B B B B B B Mg B B B B B B Mg Mg B B B B B B Mg B B B B B B B B B B B B B B B B Mg B B B B B B Mg", "substrate_atoms": 64, "positions_from_the_learned_potential_A": [[-9.88, 1.34, 7.44], [-8.13, 0.2, 8.19], [-6.34, -2.02, 8.4], [-10.35, 1.04, 9.52], [-9.32, -3.76, 8.04], [-11.1, -0.73, 7.84], [-5.46, 0.43, 7.34], [-9.12, -5.26, 9.31], [-6.27, -0.08, 8.99], [-4.55, -0.47, 9.92], [-6.36, 1.78, 9.71], [-1.62, -0.86, 9.17], [-2.33, 4.03, 10.57], [-9.74, -4.17, 10.82], [-7.16, -0.66, 10.64], [-3.07, -1.72, 11.16], [-9.26, -1.84, 11.29], [-4.47, 2.58, 12.63], [-3.07, 0.15, 12.63], [-7.81, 2.58, 12.63], [-7.54, -2.74, 12.63], [-9.21, 0.15, 12.63], [-1.67, 2.58, 12.63], [-9.21, 1.77, 13.77], [-3.07, 1.77, 13.77], [-1.67, 0.96, 14.92], [-3.07, 3.39, 14.92], [-7.54, -4.35, 14.92], [-7.81, 0.96, 14.92], [-6.14, -1.93, 14.92], [-4.47, 0.96, 14.92], [-0.0, 0.0, 16.28], [-6.14, -0.0, 16.28], [-10.61, -0.96, 17.64], [-9.21, -3.39, 17.64], [-1.67, -0.96, 17.64], [-4.47, -0.96, 17.64], [-6.14, 1.93, 17.64], [-7.81, -0.96, 17.64], [-6.14, 3.54, 18.79], [-9.21, -1.77, 18.79], [-7.81, -2.58, 19.93], [-9.21, -0.15, 19.93], [-7.54, 2.74, 19.93], [-4.74, 2.74, 19.93], [-3.07, -0.15, 19.93], [-10.61, -2.58, 19.93], [-6.19, -3.53, 21.42], [-3.22, 1.72, 21.34], [-7.75, 0.85, 22.87], [-6.26, -1.69, 22.85], [-8.11, -4.53, 22.49], [-1.8, 0.82, 23.16], [-3.62, 3.61, 22.57], [-5.01, 0.78, 22.08], [-3.22, 5.2, 23.81], [-6.12, 0.09, 23.86], [-5.58, -0.98, 26.88], [-6.99, 1.38, 26.92], [-3.2, 0.42, 26.85], [-4.56, 2.79, 26.9], [-9.16, -3.43, 25.25], [-7.78, -0.8, 25.18], [-10.92, 0.19, 26.48], [-10.43, -0.56, 43.06], [-2.13, 2.73, 42.48], [-8.22, -0.79, 42.48], [-2.94, 1.31, 42.31], [-7.37, 0.67, 42.38], [-3.81, 2.72, 42.37], [-6.59, -0.8, 42.32], [-6.34, 2.96, 42.22], [-7.52, -3.92, 41.84], [-8.98, -4.76, 41.84], [-2.9, 4.06, 41.55], [-7.47, -2.16, 41.6], [-1.31, 1.39, 41.59], [-8.99, 0.55, 41.55], [-4.38, 1.37, 41.32], [-5.92, 0.48, 41.32], [-10.52, -2.15, 40.94], [-9.01, -1.28, 40.94], [-2.78, 0.52, 40.79], [-7.53, 1.35, 40.76], [-4.33, 3.2, 40.76], [-5.98, -1.32, 40.8], [-4.6, -2.27, 40.25], [-2.66, -1.15, 40.25], [-8.19, -4.45, 39.71], [-2.75, 3.42, 39.84], [-7.55, -1.55, 39.86], [-1.8, 1.77, 39.85], [-8.51, 0.09, 39.84], [-3.6, 1.84, 39.73], [-6.71, 0.04, 39.73], [-4.4, -0.37, 39.17], [-5.94, 2.28, 39.09], [-5.15, -2.61, 38.55], [-2.09, -0.84, 38.56], [-9.07, 1.11, 38.46], [-1.24, 0.76, 38.46], [-6.96, -2.54, 38.46], [-3.36, 4.41, 38.46], [-9.72, -1.76, 38.26], [-4.17, 1.52, 38.05], [-6.15, 0.35, 38.05], [-5.95, -1.35, 37.49], [-4.36, 3.21, 37.49], [-7.54, 1.38, 37.5], [-2.78, 0.49, 37.5], [-7.45, -3.93, 37.36], [-9.0, -4.83, 37.36], [-4.4, -2.17, 36.92], [-2.84, -1.28, 36.92], [-8.97, 0.55, 36.79], [-1.34, 1.32, 36.79], [-7.38, -2.17, 36.79], [-2.93, 4.04, 36.79], [-10.75, -2.3, 36.24], [-8.77, -1.14, 36.23], [-5.14, 0.89, 36.02], [-5.83, -1.91, 35.81], [-4.48, 3.78, 35.82], [-7.95, 1.76, 35.82], [-2.36, 0.1, 35.82], [-6.69, -3.5, 35.73], [-0.56, 0.05, 35.72], [-10.53, -0.39, 35.14], [-8.99, -3.05, 35.14], [-2.09, 2.71, 34.55], [-8.22, -0.84, 34.55], [-2.94, 1.12, 34.45], [-7.37, 0.75, 34.46], [-3.9, 2.76, 34.45], [-6.42, -0.89, 34.45], [-3.58, -1.76, 34.25], [-7.23, -3.8, 34.04], [-9.22, -4.96, 34.04], [-2.88, 3.97, 33.48], [-7.43, -2.11, 33.48], [-1.4, 1.38, 33.49], [-8.92, 0.49, 33.49], [-4.38, 1.38, 33.35], [-5.93, 0.48, 33.35], [-10.54, -2.17, 32.91], [-8.98, -1.28, 32.91], [-2.83, 0.55, 32.78], [-7.48, 1.32, 32.78], [-4.31, 3.15, 32.78], [-6.0, -1.28, 32.78], [-4.62, -2.3, 32.23], [-2.63, -1.14, 32.22], [-8.42, -4.05, 31.99], [-2.78, 3.41, 31.83], [-7.55, -1.54, 31.8], [-1.82, 1.77, 31.8], [-8.49, 0.12, 31.83], [-3.62, 1.81, 31.71], [-6.68, 0.05, 31.7], [-4.38, -0.41, 31.09], [-5.92, 2.26, 31.1], [-5.18, -2.63, 30.56], [-2.05, -0.83, 30.55], [-9.09, 1.11, 30.45], [-1.21, 0.78, 30.43], [-6.99, -2.54, 30.41], [-3.32, 4.42, 30.46], [-10.01, -1.3, 30.54], [-4.17, 1.49, 29.96], [-6.12, 0.37, 29.96], [-5.97, -1.36, 29.49], [-4.32, 3.21, 29.52], [-7.54, 1.36, 29.52], [-2.73, 0.5, 29.48], [-7.44, -3.93, 29.3], [-8.98, -4.84, 29.33], [-4.38, -2.19, 28.99], [-2.81, -1.29, 28.98], [-8.96, 0.5, 28.75], [-1.28, 1.35, 28.69], [-7.42, -2.19, 28.67], [-2.86, 4.0, 28.78], [-10.47, -2.19, 28.43], [-9.02, -1.3, 28.47], [-5.08, 0.92, 27.6], [-5.79, -1.99, 27.88], [-4.44, 3.81, 27.91], [-7.97, 1.78, 27.89], [-2.25, 0.05, 27.86], [-6.68, -3.54, 27.71], [-0.47, 0.01, 27.76], [-8.67, -1.97, 26.28]], "relaxed_positions_A": [[-9.88, 1.34, 7.44], [-8.13, 0.2, 8.19], [-6.34, -2.02, 8.4], [-10.35, 1.04, 9.52], [-9.32, -3.76, 8.04], [-11.1, -0.73, 7.84], [-5.46, 0.43, 7.34], [-9.12, -5.26, 9.31], [-6.27, -0.08, 8.99], [-4.55, -0.47, 9.92], [-6.36, 1.78, 9.71], [-1.62, -0.86, 9.17], [-2.33, 4.03, 10.57], [-9.74, -4.17, 10.82], [-7.16, -0.66, 10.64], [-3.07, -1.72, 11.16], [-9.26, -1.84, 11.29], [-4.47, 2.58, 12.63], [-3.07, 0.15, 12.63], [-7.81, 2.58, 12.63], [-7.54, -2.74, 12.63], [-9.21, 0.15, 12.63], [-1.67, 2.58, 12.63], [-9.21, 1.77, 13.77], [-3.07, 1.77, 13.77], [-1.67, 0.96, 14.92], [-3.07, 3.39, 14.92], [-7.54, -4.35, 14.92], [-7.81, 0.96, 14.92], [-6.14, -1.93, 14.92], [-4.47, 0.96, 14.92], [0.0, 0.0, 16.28], [-6.14, 0.0, 16.28], [-10.61, -0.96, 17.64], [-9.21, -3.39, 17.64], [-1.67, -0.96, 17.64], [-4.47, -0.96, 17.64], [-6.14, 1.93, 17.64], [-7.81, -0.96, 17.64], [-6.14, 3.54, 18.79], [-9.21, -1.77, 18.79], [-7.81, -2.58, 19.93], [-9.21, -0.15, 19.93], [-7.54, 2.74, 19.93], [-4.74, 2.74, 19.93], [-3.07, -0.15, 19.93], [-10.61, -2.58, 19.93], [-6.16, -3.49, 21.29], [-3.22, 1.68, 21.29], [-7.58, 1.06, 22.68], [-6.37, -1.64, 22.77], [-8.33, -4.69, 22.08], [-1.71, 0.73, 23.43], [-3.79, 3.53, 22.74], [-4.95, 0.67, 21.95], [-3.06, 5.15, 23.65], [-6.11, 0.14, 23.75], [-5.82, -1.05, 26.78], [-7.14, 1.33, 26.85], [-3.39, 0.35, 26.78], [-4.73, 2.73, 26.82], [-8.98, -3.25, 25.22], [-8.0, -0.53, 24.89], [-11.22, 0.35, 26.35], [-10.6, -0.61, 42.99], [-2.29, 2.68, 42.41], [-8.39, -0.84, 42.41], [-3.1, 1.26, 42.25], [-7.53, 0.62, 42.31], [-3.98, 2.67, 42.31], [-6.75, -0.85, 42.25], [-6.5, 2.91, 42.15], [-7.68, -3.97, 41.77], [-9.14, -4.81, 41.77], [-3.07, 4.01, 41.48], [-7.63, -2.21, 41.53], [-1.48, 1.34, 41.53], [-9.15, 0.5, 41.48], [-4.55, 1.32, 41.26], [-6.08, 0.44, 41.26], [-10.68, -2.2, 40.87], [-9.18, -1.33, 40.87], [-2.95, 0.47, 40.73], [-7.7, 1.3, 40.7], [-4.49, 3.15, 40.7], [-6.15, -1.37, 40.73], [-4.76, -2.32, 40.18], [-2.82, -1.2, 40.19], [-8.36, -4.5, 39.64], [-2.92, 3.37, 39.77], [-7.72, -1.6, 39.79], [-1.97, 1.73, 39.79], [-8.67, 0.05, 39.78], [-3.77, 1.79, 39.67], [-6.88, -0.01, 39.67], [-4.56, -0.42, 39.1], [-6.1, 2.23, 39.03], [-5.32, -2.65, 38.49], [-2.26, -0.89, 38.49], [-9.24, 1.06, 38.4], [-1.4, 0.71, 38.4], [-7.13, -2.59, 38.4], [-3.52, 4.36, 38.39], [-9.89, -1.8, 38.2], [-4.33, 1.47, 37.98], [-6.31, 0.3, 37.98], [-6.11, -1.4, 37.43], [-4.53, 3.16, 37.43], [-7.7, 1.33, 37.43], [-2.94, 0.44, 37.43], [-7.62, -3.98, 37.3], [-9.17, -4.88, 37.3], [-4.56, -2.22, 36.85], [-3.01, -1.33, 36.86], [-9.13, 0.5, 36.72], [-1.51, 1.27, 36.72], [-7.55, -2.22, 36.72], [-3.09, 3.99, 36.72], [-10.92, -2.35, 36.17], [-8.93, -1.19, 36.17], [-5.31, 0.84, 35.95], [-5.99, -1.96, 35.75], [-4.65, 3.73, 35.76], [-8.11, 1.72, 35.76], [-2.53, 0.06, 35.76], [-6.85, -3.55, 35.66], [-0.72, 0.0, 35.66], [-10.7, -0.44, 35.07], [-9.16, -3.1, 35.07], [-2.25, 2.66, 34.48], [-8.39, -0.89, 34.48], [-3.11, 1.07, 34.39], [-7.53, 0.7, 34.39], [-4.06, 2.71, 34.39], [-6.58, -0.94, 34.39], [-3.75, -1.8, 34.19], [-7.4, -3.85, 33.97], [-9.38, -5.01, 33.97], [-3.04, 3.92, 33.42], [-7.6, -2.15, 33.42], [-1.56, 1.33, 33.42], [-9.08, 0.44, 33.42], [-4.55, 1.33, 33.29], [-6.1, 0.43, 33.29], [-10.7, -2.22, 32.84], [-9.15, -1.33, 32.85], [-2.99, 0.5, 32.71], [-7.65, 1.27, 32.71], [-4.48, 3.1, 32.71], [-6.16, -1.33, 32.71], [-4.78, -2.35, 32.16], [-2.79, -1.19, 32.16], [-8.66, -3.98, 31.95], [-2.94, 3.35, 31.76], [-7.71, -1.58, 31.73], [-1.99, 1.72, 31.73], [-8.65, 0.06, 31.76], [-3.79, 1.76, 31.63], [-6.85, -0.01, 31.63], [-4.54, -0.46, 31.02], [-6.08, 2.22, 31.03], [-5.34, -2.67, 30.49], [-2.22, -0.88, 30.49], [-9.25, 1.07, 30.38], [-1.37, 0.72, 30.35], [-7.15, -2.62, 30.34], [-3.5, 4.38, 30.39], [-10.26, -1.18, 30.4], [-4.31, 1.45, 29.92], [-6.31, 0.3, 29.92], [-6.15, -1.42, 29.41], [-4.48, 3.15, 29.45], [-7.7, 1.3, 29.44], [-2.9, 0.46, 29.41], [-7.61, -4.01, 29.26], [-9.15, -4.89, 29.27], [-4.55, -2.25, 28.91], [-2.97, -1.34, 28.91], [-9.11, 0.43, 28.69], [-1.45, 1.3, 28.61], [-7.59, -2.26, 28.59], [-3.02, 3.94, 28.7], [-10.67, -2.25, 28.37], [-9.17, -1.34, 28.39], [-5.24, 0.86, 27.64], [-5.95, -2.06, 27.79], [-4.62, 3.75, 27.82], [-8.12, 1.72, 27.82], [-2.43, -0.01, 27.78], [-6.82, -3.62, 27.66], [-0.66, -0.05, 27.68], [-8.66, -1.67, 26.16]], "largest_force_eV_per_A": 0.039}, "notes_on_the_results": {"warnings": ["SnF₃'s bare levels, and so the dipole, are those of its partly filled plane, and may be far from a real surface's. So may the line-up, where the crystals hardly bond.", "Alone, the slab of MgB₇ has states deep in its gap, as a face that isn't fully reconstructed does. Its bare levels, the dipole and the work may therefore be far from a real surface's, and so may the line-up where the crystals hardly bond.", "The joined cell has rearranged, moving an atom of F in SnF₃ by 4.0 Å and an atom of Mg in MgB₇ by 1.8 Å, and another search could end elsewhere.", "The crystals have begun to react or mix, and the values include that. These atoms have lost at least half of their shortest bonds to their own crystal, and are bonded to the other: 4 F of SnF₃ (from Sn to B), 1 Sn of SnF₃ (from F to B) and 1 Mg of MgB₇ (from B to F).", "Alone, the slab of SnF₃ has rearranged, moving an atom of F by 2.1 Å. Its bare levels are that slab's, and the work is measured against it."]}, "run_times": ["structure search with the learned potential PET-MAD and D3 (192 atoms): 954 s on 16 vCPUs (AMD EPYC).", "r²SCAN+rVV10 potentials and edges of a bulk crystal in our DFT code, 2 runs (8 to 32 atoms): 5 to 11 s each on 16 vCPUs (AMD EPYC, Intel Xeon).", "HSE06 band edges of a bulk crystal in our DFT code, 2 runs (8 to 32 atoms): 7 to 22 s each on 16 vCPUs (AMD EPYC, Intel Xeon).", "r²SCAN+rVV10 relaxation of a slab in our DFT code, 4 runs (64 to 192 atoms): 82 to 2,799 s each on 16 vCPUs (Intel Xeon).", "r²SCAN+rVV10 single point of a slab in our DFT code, 3 runs (64 to 192 atoms): 35 to 143 s each on 16 vCPUs (AMD EPYC, Intel Xeon)."]}